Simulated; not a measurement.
{"material": "amorphous Si₄₅Mg₄₄Ta₆La₅ oxide", "family": "silicate, aluminate and oxynitride glasses", "design": {"Al": 0, "Mg": 44, "Sr": 0, "La": 5, "Y": 0, "Sc": 0, "Ta": 6, "Ti": 0, "nitrogen": 0}, "nominal_atomic_percent": {"Si": 17.54, "Mg": 17.15, "Ta": 2.34, "La": 1.95, "O": 61.01}, "method": "One small cell of this glass, which a learned potential quenched from the melt. r²SCAN in the DFT code relaxed the atoms without spin, in a cell whose volume the potential had set, and HSE06 was run on the result. A gap lies between a cell's highest filled and lowest empty levels at Γ, so tail and defect states count. The formation energy is from the elements' crystals and O₂ and N₂ molecules, with no correction. The quench is many orders of magnitude faster than any real melt's, and the glass has no hydrogen or pores, so a deposited film may be denser or lighter. This composition may crystallise or unmix when it is really melted.", "check_against_measurements": "None of these values has been checked against measurements.", "atoms_in_the_cell": {"La": 2, "Mg": 14, "O": 50, "Si": 14, "Ta": 2}, "shows_crystalline_order": false, "formation_energy_ev_per_atom": -2.994, "r2scan_gap_ev": 4.624, "hse06_gap_ev": 5.802, "relaxation": {"converged": true, "steps": 8, "energy_change_ev": -0.11, "largest_force_left_ev_per_angstrom": 0.025}, "structure_from_the_learned_potential": {"cubic_cell_side_angstrom": 10.221, "positions_angstrom": {"La": [[9.255, 3.65, 7.97], [5.596, 8.109, 0.752]], "Mg": [[4.725, 9.927, 5.36], [2.185, 3.002, 9.812], [6.472, 4.255, 6.169], [3.986, 0.452, 8.977], [3.2, 3.836, 4.098], [9.147, 0.056, 2.594], [2.129, 5.536, 7.018], [7.464, 1.242, 0.224], [6.978, 6.52, 8.549], [6.978, 1.558, 5.366], [0.554, 8.468, 7.176], [1.559, 0.964, 7.003], [5.802, 5.774, 3.084], [7.738, 8.856, 5.328]], "O": [[9.52, 0.515, 0.651], [1.687, 7.892, 3.602], [7.762, 3.049, 9.798], [0.457, 2.164, 9.071], [3.246, 2.01, 7.845], [2.724, 1.143, 0.356], [7.201, 6.959, 2.421], [8.481, 0.617, 8.587], [3.156, 9.998, 4.113], [5.99, 0.542, 9.17], [1.018, 0.027, 2.902], [8.828, 8.619, 3.66], [8.293, 5.539, 9.703], [5.316, 2.526, 5.996], [4.131, 6.949, 2.513], [8.877, 4.037, 1.742], [0.077, 3.487, 3.948], [8.657, 6.142, 4.555], [2.789, 4.809, 8.79], [1.039, 9.657, 5.662], [2.075, 5.35, 3.401], [6.926, 10.189, 6.613], [8.13, 3.168, 5.748], [3.448, 6.816, 5.061], [0.723, 9.936, 8.458], [3.72, 9.642, 7.077], [8.768, 1.243, 4.235], [3.085, 3.985, 6.052], [4.539, 10.094, 1.902], [0.223, 2.221, 6.261], [7.08, 8.451, 8.811], [9.885, 6.445, 2.328], [1.323, 4.007, 1.046], [4.298, 3.662, 0.228], [7.136, 10.108, 1.749], [9.017, 7.836, 6.528], [0.117, 5.499, 6.684], [2.185, 7.449, 7.578], [7.738, 5.558, 6.994], [5.907, 0.66, 4.046], [5.908, 2.073, 1.674], [4.765, 7.141, 7.218], [2.873, 2.3, 2.977], [5.711, 5.628, 5.073], [3.909, 8.635, 9.391], [4.732, 4.12, 2.947], [6.469, 4.612, 1.298], [5.075, 4.075, 7.9], [5.244, 6.074, 9.607], [5.794, 8.249, 5.069]], "Si": [[5.902, 0.615, 2.466], [9.998, 0.683, 9.35], [7.082, 9.97, 8.229], [1.638, 9.394, 4.216], [9.492, 2.499, 4.975], [8.984, 6.255, 6.157], [4.347, 4.811, 9.21], [5.251, 3.562, 1.557], [7.896, 4.378, 0.507], [4.104, 3.072, 6.939], [3.595, 8.195, 7.853], [8.634, 7.088, 3.173], [5.003, 6.964, 5.594], [2.868, 6.781, 3.515]], "Ta": [[0.357, 4.642, 2.419], [2.746, 0.725, 2.187]]}}, "structure_relaxed_by_dft": {"cubic_cell_side_angstrom": 10.221, "positions_angstrom": {"La": [[9.263, 3.665, 7.987], [5.571, 8.078, 0.748]], "Mg": [[4.737, 9.913, 5.33], [2.162, 2.999, 9.884], [6.494, 4.253, 6.151], [4.002, 0.441, 8.944], [3.142, 3.817, 4.079], [9.165, 0.057, 2.587], [2.144, 5.542, 6.981], [7.478, 1.247, 0.21], [6.961, 6.529, 8.527], [6.984, 1.542, 5.367], [0.586, 8.474, 7.194], [1.511, 0.998, 7.053], [5.799, 5.764, 3.084], [7.758, 8.856, 5.328]], "O": [[9.557, 0.558, 0.677], [1.715, 7.911, 3.639], [7.805, 3.06, 9.841], [0.47, 2.169, 9.055], [3.242, 1.978, 7.802], [2.708, 1.103, 0.336], [7.211, 6.936, 2.421], [8.487, 0.616, 8.622], [3.175, 10.03, 4.099], [5.993, 0.572, 9.14], [1.025, 0.035, 2.926], [8.819, 8.624, 3.647], [8.225, 5.565, 9.717], [5.328, 2.517, 5.995], [4.138, 6.95, 2.55], [8.816, 4.121, 1.797], [0.085, 3.442, 3.935], [8.685, 6.14, 4.546], [2.749, 4.776, 8.776], [1.073, 9.678, 5.69], [2.058, 5.363, 3.409], [6.962, 10.181, 6.61], [8.131, 3.155, 5.75], [3.464, 6.795, 5.092], [0.736, 9.936, 8.48], [3.789, 9.605, 7.056], [8.768, 1.227, 4.239], [3.093, 3.966, 6.034], [4.536, 10.082, 1.889], [0.218, 2.23, 6.261], [7.06, 8.461, 8.812], [9.901, 6.496, 2.297], [1.232, 4.054, 1.061], [4.234, 3.667, 0.254], [7.14, 10.126, 1.725], [9.053, 7.839, 6.519], [0.13, 5.491, 6.673], [2.222, 7.445, 7.563], [7.758, 5.567, 6.986], [5.906, 0.672, 4.025], [5.87, 2.076, 1.66], [4.816, 7.11, 7.223], [2.849, 2.302, 2.877], [5.743, 5.622, 5.067], [3.939, 8.625, 9.373], [4.713, 4.103, 2.984], [6.407, 4.617, 1.295], [5.057, 4.057, 7.906], [5.218, 6.052, 9.6], [5.81, 8.242, 5.057]], "Si": [[5.89, 0.618, 2.444], [10.015, 0.686, 9.367], [7.085, 9.979, 8.23], [1.669, 9.42, 4.241], [9.486, 2.48, 4.98], [9.008, 6.263, 6.152], [4.306, 4.793, 9.21], [5.205, 3.561, 1.577], [7.853, 4.405, 0.529], [4.106, 3.05, 6.925], [3.641, 8.176, 7.836], [8.643, 7.094, 3.163], [5.024, 6.953, 5.597], [2.871, 6.778, 3.549]], "Ta": [[0.304, 4.675, 2.459], [2.732, 0.696, 2.162]]}}, "run_times": ["a learned potential's quench at 7 K/ps in LAMMPS, 4 melts to a run, 4 runs (400 to 403 atoms): 3,903 to 4,149 s each on 4 vCPUs (AMD EPYC).", "a learned potential's quench of 6 small cells in LAMMPS (82 atoms): 211 s on 4 vCPUs (AMD EPYC).", "r²SCAN relaxation, 6 runs (79 to 82 atoms): 34 to 88 s each on 16 vCPUs (Intel Xeon).", "r²SCAN single point, 6 runs (79 to 82 atoms): 7 to 18 s each on 16 vCPUs (Intel Xeon).", "HSE06 single point, 6 runs (79 to 82 atoms): 14 to 26 s each on 16 vCPUs (AMD EPYC, Intel Xeon)."]}